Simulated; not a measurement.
{"series": "Adsorption of NO on the bare nonpolar faces of hexagonal semiconductors", "what_changes": "the compound", "about": "These values are gathered from the members' own records, and the series may have further members that aren't given here. A pair of members is compared in the methods that have both. The methods disagree on it if two put it in opposite orders, each by more than any stated margin, and it's otherwise too close to tell if one is within that margin. Signs are counted likewise. A percentage is null where the mean size is within the margin. Agreement between methods doesn't show that they're right.", "quantities": [{"quantity": "adsorption energy, in eV", "methods_and_checks": ["Plane-wave PAW DFT, with one adsorbate in a periodic slab's cell. A learned potential proposed the poses, r²SCAN+rVV10 relaxed the best, and the other functionals took its lowest structure, which they relaxed again on metals and left as it was elsewhere, so another form may be lower in them. Each value is for the lowest structure found in which the adsorbate stays whole, counted from the clean slab and the free adsorbate, and is negative for binding. A member that reacted in every start, or in effect in its lowest structure, is missing. Reactions weren't searched for and no barrier was calculated, so a member with no remark on a lower product may be only metastable too. Members can also differ in their cell, as each one's coverage shows, and unlike surfaces in their slab's thickness and in how fully they're ended."], "members": [{"member": "bare AlN(10-10)", "note": "1.1 per nm²; O bonded to the surface's Al at 1.79 Å; its class is unchecked against measurements", "r²SCAN+rVV10": -1.62, "rev-vdW-DF2": -1.46, "RPBE-D3": -1.21, "HSE06-D3": -1.55, "ωB97M-V": -1.36}, {"member": "bare GaN(10-10)", "note": "1.0 per nm²; O bonded to the surface's Ga at 1.89 Å; its class is unchecked against measurements", "r²SCAN+rVV10": -1.06, "rev-vdW-DF2": -0.91, "RPBE-D3": -0.65, "HSE06-D3": -1.0, "ωB97M-V": -0.83}, {"member": "bare wurtzite ZnO(10-10)", "note": "0.7 per nm²; N bonded to the surface's Zn at 2.21 Å; its class is unchecked against measurements", "r²SCAN+rVV10": -0.6, "rev-vdW-DF2": -0.54, "RPBE-D3": -0.49, "HSE06-D3": -0.4, "ωB97M-V": -0.38}], "agreement": {"margin": 0.05, "all methods": {"on_each_member's_sign": {"agree": 3, "disagree": 0}, "on_each_pair's_order": {"agree": 3, "disagree": 0}}, "rev-vdW-DF2 against r²SCAN+rVV10": {"on_each_member's_sign": {"agree": 3, "disagree": 0}, "on_each_pair's_order": {"agree": 3, "disagree": 0}, "mean_difference": 0.123, "mean_absolute_difference_as_percent_of_the_mean_size": 11.3, "mean_absolute_difference_in_changes_between_members_as_percent_of_their_mean_size": 9.8}, "RPBE-D3 against r²SCAN+rVV10": {"on_each_member's_sign": {"agree": 3, "disagree": 0}, "on_each_pair's_order": {"agree": 3, "disagree": 0}, "mean_difference": 0.31, "mean_absolute_difference_as_percent_of_the_mean_size": 28.4, "mean_absolute_difference_in_changes_between_members_as_percent_of_their_mean_size": 29.4}, "HSE06-D3 against r²SCAN+rVV10": {"on_each_member's_sign": {"agree": 3, "disagree": 0}, "on_each_pair's_order": {"agree": 3, "disagree": 0}, "mean_difference": 0.11, "mean_absolute_difference_as_percent_of_the_mean_size": 10.1, "mean_absolute_difference_in_changes_between_members_as_percent_of_their_mean_size": 13.7}, "ωB97M-V against r²SCAN+rVV10": {"on_each_member's_sign": {"agree": 3, "disagree": 0}, "on_each_pair's_order": {"agree": 3, "disagree": 0}, "mean_difference": 0.237, "mean_absolute_difference_as_percent_of_the_mean_size": 21.6, "mean_absolute_difference_in_changes_between_members_as_percent_of_their_mean_size": 3.9}}}]}